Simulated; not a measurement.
{"formula": "Na9GdSi4S12", "space_group": "C2", "property": "magnetic ground state among collinear orders", "method": {"name": "r²SCAN", "program": "dft", "known_error": "On compounds whose moments are Gd's in our tests, it told rightly whether a magnet has a net moment or is an antiferromagnet in 74 of 88, and gave a net moment to 14 of the 68 antiferromagnets. Its competing phases and elements may have used any of our builds. Put on one zero, their energies agreed within 0.13 meV per atom in nine of ten, but about one magnetic run in fifty ended in another state."}, "notes": ["The moments are spins alone, and a site's is that within a sphere whose radius is about 0.4 of its atom's shortest bond.", "The gap in r²SCAN is typically 20 to 30% too narrow, by our tests."], "caution": "Some of these results are doubtful; see the notes after them.", "structure": {"cell": {"a": 14.687, "b": 11.531, "c": 6.682, "beta": 98.63}, "sites": [["Na", "2a", 0, 0, 0], ["Na", "2a", 0, 0.3177, 0], ["Na", "2b", 0, 0.8426, 0.5], ["Na", "4c", 0.2453, 0.1676, 0.2391], ["Na", "4c", 0.2473, 0.9856, 0.7535], ["Na", "4c", 0.2484, 0.8415, 0.2533], ["Gd", "2b", 0, 0.4977, 0.5], ["Si", "4c", 0.0788, 0.6662, 0.0233], ["Si", "4c", 0.0796, 0.1615, 0.533], ["S", "4c", 0.1176, 0.3236, 0.3952], ["S", "4c", 0.1176, 0.5113, 0.8742], ["S", "4c", 0.1194, 0.6545, 0.3465], ["S", "4c", 0.1262, 0.817, 0.8945], ["S", "4c", 0.1267, 0.0149, 0.3864], ["S", "4c", 0.1268, 0.1644, 0.8472]], "relaxed_in": "r²SCAN", "starting_structure": "a guess, made by putting other elements into another crystal's structure, and relaxing or resizing it with learned potentials"}, "values": {"magnetic_order": "ferromagnetic", "kind_of_order_is_decided_in_this_method": false, "net_moment_μB_per_formula_unit": 7.0, "magnetisation_T": 0.15, "site_moments_μB": {"Gd": 6.98}}, "ground_state": {"method": "r²SCAN", "program": "dft", "energy_above_hull_meV_per_atom": 0}, "notes_on_the_results": {"notes": ["The lowest orders that were compared lie within 1 meV per magnetic atom of each other, so in this method the crystal would order only below about 10 K, if at all, unless other pairs of spins couple more strongly.", "The magnetic order is undecided, since the lowest states are too close to rank with confidence. One of them has opposed spins and no net moment, and the values are for another.", "This is the lowest state found from six collinear starts. With the full k-points, and relaxed only where that promised a gain, the best other state, in which the share of Gd–Gd pairs that are opposed is all at 6.68 Å and half at 9.34 Å, lies within 0.1 meV per Gd of it."]}}